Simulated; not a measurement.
{"series": "Pairs of Ga on a site of As with a defect on a site of As in zinc-blende GaAs, at the charge -1", "what_changes": "the partner", "about": "These values are gathered from the members' own records, and the series may have further members that aren't given here. A pair of members is compared in the methods that have both. The methods disagree on it if two put it in opposite orders, each by more than any stated margin, and it's otherwise too close to tell if one is within that margin. Signs are counted likewise. A percentage is null where the mean size is within the margin. Agreement between methods doesn't show that they're right.", "quantities": [{"quantity": "the relaxation volume with the Fermi level tied to the valence band's edge, in Å³", "methods_and_checks": ["Plane-wave PAW DFT, from supercells' stresses, with each method on its own lattice. Against measurements, and as a share of their mean size, HSE06 missed the volumes of 12 dopants in Si, Ge, GaAs and diamond by 20% on average, the pressure shifts of 16 levels in Si, Ge, GaAs and InP by 19%, and the traceless dipoles of 6 defects in Si and diamond by 26%, with every clear sign right. Most of those levels' shifts are largely the band's own. No other host was checked, and so no oxide or nitride."], "members": [{"member": "C on a site of As", "HSE06": -19.0, "DD-r²SCAN": -19.4, "r²SCAN": -23.9, "HSEsol": -19.7}, {"member": "Ga on a site of As", "HSE06": 7.1, "DD-r²SCAN": 5.9, "r²SCAN": 5.4, "HSEsol": 5.2}, {"member": "N on a site of As", "HSE06": -25.3, "DD-r²SCAN": -25.2, "r²SCAN": -25.4}, {"member": "O on a site of As", "HSE06": -10.8, "DD-r²SCAN": -11.7, "r²SCAN": -11.9}, {"member": "S on a site of As", "HSE06": 2.8, "DD-r²SCAN": 2.1, "r²SCAN": 1.9}, {"member": "Se on a site of As", "HSE06": 8.8, "DD-r²SCAN": 8.1, "r²SCAN": 7.9, "HSEsol": 7.5}, {"member": "Si on a site of As", "HSE06": 6.9, "DD-r²SCAN": 5.4, "r²SCAN": 3.5}, {"member": "Te on a site of As", "HSE06": 18.3, "DD-r²SCAN": 17.6, "r²SCAN": 17.5}, {"member": "a vacancy of As", "HSE06": -4.3, "DD-r²SCAN": -5.2, "r²SCAN": -5.8}], "agreement": {"margin": 0.7, "all methods": {"on_each_member's_sign": {"agree": 9, "disagree": 0}, "on_each_pair's_order": {"agree": 35, "disagree": 0, "too_close_to_tell": 1}}, "DD-r²SCAN against HSE06": {"on_each_member's_sign": {"agree": 9, "disagree": 0}, "on_each_pair's_order": {"agree": 35, "disagree": 0, "too_close_to_tell": 1}, "mean_difference": -0.767, "mean_absolute_difference_as_percent_of_the_mean_size": 6.9, "mean_absolute_difference_in_changes_between_members_as_percent_of_their_mean_size": 3.1}, "r²SCAN against HSE06": {"on_each_member's_sign": {"agree": 9, "disagree": 0}, "on_each_pair's_order": {"agree": 35, "disagree": 0, "too_close_to_tell": 1}, "mean_difference": -1.7, "mean_absolute_difference_as_percent_of_the_mean_size": 14.8, "mean_absolute_difference_in_changes_between_members_as_percent_of_their_mean_size": 9.6}, "HSEsol against HSE06": {"on_each_member's_sign": {"agree": 3, "disagree": 0}, "on_each_pair's_order": {"agree": 3, "disagree": 0}, "mean_difference": -1.3, "mean_absolute_difference_as_percent_of_the_mean_size": 11.2, "mean_absolute_difference_in_changes_between_members_as_percent_of_their_mean_size": 4.3}}}]}